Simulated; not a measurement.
{"formula": "FrBi(SO4)2", "space_group": "R-3", "property": "effective masses", "method": {"name": "r²SCAN without spin–orbit coupling or phonons, as the bare bands' conductivity masses, averaged over each edge's carriers at 300 K", "program": "The DFT code and BoltzTraP2 26.3.1"}, "notes": ["A carrier's mass is the harmonic mean over directions.", "The distance to the next band is the least at one k-point, among the states within 0.1 eV of the edge.", "Spin–orbit coupling on its heavy atoms can change the masses markedly.", "Coordinates of k are in the reciprocal axes of the conventional cell.", "The remaining notes are on the crystal's structure and ground state.", "Nearly all the compounds of Fr from which the hull is built are copies of like elements' compounds, so a missing competing phase is likelier than usual.", "With spin–orbit coupling a gap in r²SCAN is usually too narrow, so it needn't be nearer the real one than the gap without."], "caution": "Some of these results are doubtful; see the notes after them.", "structure": {"cell": {"a": 5.191, "c": 27.11}, "sites": [["Fr", "3a", 0, 0, 0], ["Bi", "3b", 0, 0, 0.5], ["S", "6c", 0, 0, 0.2371], ["O", "6c", 0, 0, 0.2906], ["O", "18f", 0.003, 0.2715, 0.218]], "relaxed_in": "r²SCAN", "starting_structure": "a guess, made by putting other elements into another crystal's structure, with its cell estimated from like compounds, by learned potentials and a fit to DFT's volumes"}, "values": {"electron_mass_mₑ": 0.95, "electron_masses_by_direction_mₑ": {"in the ab plane": 0.82, "along c": 1.4}, "electron_density_of_states_mass_mₑ": 0.9, "effective_density_of_conduction_states_at_300_K_per_cm3": 2.2e+19, "conduction_bottom_at": "zone-boundary point k = (0, 0, 1.5)", "distance_to_the_next_conduction_band_eV": 0.26, "hole_mass_mₑ": 10, "hole_masses_by_direction_mₑ": {"in the ab plane": 9.7, "along c": 11}, "hole_density_of_states_mass_mₑ": 16, "effective_density_of_valence_states_at_300_K_per_cm3": 1.6e+21, "valence_top_at": "near k = (0.05, 0.25, 0.4)", "distance_to_the_next_valence_band_eV": 0.34}, "ground_state": {"method": "r²SCAN", "program": "dft", "energy_above_hull_meV_per_atom": 0, "magnetic_order": "none"}, "notes_on_the_results": {"notes": ["The remaining notes are on the crystal's structure and ground state.", "Without spin–orbit coupling, a wide gap in r²SCAN of an oxide of Bi is typically within about 10% of the measured edge of absorption."], "on_the_method": {"known_error": "We have no test on bands as narrow as its holes', whose masses depend strongly on the functional, and whose real carriers often hop as small polarons."}}, "run_times": {"this_property": ["r²SCAN single point with band energies (12 atoms, 49 k-points, bands at 46 k-points): 26 s on 4 vCPUs (Intel Xeon).", "r²SCAN single point with band energies, 4 runs (12 atoms, 49 k-points): from 8 s (bands at 84 k-points) to 27 s (bands at 320 k-points) on 16 vCPUs (Intel Xeon), summing to 73 s.", "BoltzTraP2, band interpolation and Boltzmann transport (12 atoms, 6 bands, 369 irreducible k-points): 6 s on 4 vCPUs (AMD EPYC).", "Together these used 22 vCPU-minutes."]}}